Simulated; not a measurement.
{"subject": "Diffusion of Nb along the (10-12)[1-210] symmetric tilt boundary of Ru (hcp)", "series": ["Solutes and the host's own atoms diffusing along the (10-12)[1-210] symmetric tilt boundary of Ru (hcp), in which the moving element changes", "Diffusion of Nb along grain boundaries of Ru (hcp), in which the boundary changes", "Diffusion of Nb along the (10-12)[1-210] symmetric tilt boundary of metals, in which the host changes"], "method": "Plane-wave PAW r²SCAN, at a cutoff of 450 eV, with no spin–orbit coupling, zero-point energy, tunnelling or entropy. The periodic cell has 128 sites and one defect, 8.3 Å from its images. Its size is fixed, as are the atoms at its second boundary, 12.7 Å away. The perfect crystal's cell has 96 sites, and meshes that are about as dense. A learned potential proposed the defect's forms and the hops between them, some of several atoms at once, within about 4.5 Å of the boundary. An optimiser of ours then relaxed on r²SCAN's forces the forms that might be lowest, and the forms and saddles of the lowest routes, aiming at 0.03 eV/Å, on 6 k-points and with a Gaussian smearing of 0.25 eV. Those runs had no spin. It passed by those of the host's hops that the potential, corrected by the case's DFT results, put about 0.3 eV or more under their route's top. Hops in which atoms pass from site to site in a ring round the cell were left out. Each relaxed hop was traced from end to end, in steps that move no atom by more than about 1 Å, so a short one may have no points but its ends and its top. No frequencies were calculated. Each energy is a single point on 36 k-points, with a search for lower electronic states, extrapolated from a smearing of 0.15 eV. There the program solves a few k-points and interpolates to the rest, and the search's trials take a coarser mesh. The other methods are such single points on r²SCAN's deciding structures, on 36 k-points, scaled to their own volume of Ru: PBEsol (360 eV, lengths × 0.9954) and RPBE (360 eV, lengths × 1.0116). Lengths, charges and moments are r²SCAN's. A route is a chain of hops that carries Nb on without end, at least partly along the named direction, and its migration barrier is its highest point over that defect's lowest form. A guest and its vacancy or extra atom travel together, within about half the cell's width, so routes on which they part are left out. Each activation energy counts from the lowest state in its own cell, so where the boundary binds the mover it can have a higher one than the crystal and still carry more. An activation energy adds the cost of forming that defect from the lowest state of Nb in the same cell, with the host's atoms taken from or given to the perfect crystal.", "known_errors": "In random cases without a gap, a second search, twice as hard and on another potential, changed the easiest direction's value by 0.03 eV on average (2% of the mean value), and by over 0.1 eV in 4 of 32, and the other direction's by 0.02 eV on average (1% of the mean value), and by over 0.1 eV in 3 of 32. In tests, mostly of metals' grain boundaries, a new search in a cell of about twice the area changed the easiest direction's value by 0.15 eV on average (8% of the mean value), and by over 0.1 eV in 7 of 12, and the other direction's by 0.13 eV on average (6% of the mean value), and by over 0.1 eV in 3 of 11. One ordered boundary or interface at 0 K isn't a real one, which is more disordered and has many routes.", "lab_check": "This sort missed its lab check, of activation energies in metals. Differences between guests in one metal were off by 0.41 eV, or 148% of their measured size. Differences between metals' self-diffusion were off by 0.50 eV, or 54% of their measured size. Most guests' measurements are of the triple product, which includes segregation, and were compared with the route's top over the guest in the perfect crystal. The median of three of our higher-energy boundaries stood for a polycrystal. Each was taken in its easiest direction, though a real polycrystal needs the harder ones too.", "clean_boundary": {"method": "r²SCAN", "crystal": "hcp", "disorientation_deg": 84.59, "energy_J_m2": 0.97, "excess_volume_A": 0.09, "work_of_separation_J_m2": 5.69, "roomiest_hole_radius_A": 1.89, "roomiest_hole_radius_in_the_bulk_A": 1.89, "repeat_in_coincidence_cells": 1, "found_by": "A search of 2,447 trials on interatomic potentials, ranked by the learned PET-MAD, varied the grains' slide, the boundary's number of atoms and its repeat, at the crystal's composition. r²SCAN relaxed the lowest candidates, and this is the lowest of those that ended soundly, or the simplest that ties with it."}, "in_the_perfect_crystal": [{"defect": "Nb on a site", "searched": {"PET-MAD": {"starts": 5, "forms": 1}, "r²SCAN": {"forms": 1}}, "forms": [{"form": "A", "Nb": {"neighbours_A": {"Ru": [2.67, 2.67, 2.67, 2.67, 2.68, 2.68, 2.74, 2.74, 2.74, 2.74, 2.74, 2.74]}, "next_atom_beyond_those_A": 3.77, "Voronoi_volume_A3": 14.0, "from_the_nearest_Ru_site_A": 0.0, "Bader_charge_e": 1.32}, "over_the_lowest_form_eV": {"r²SCAN": 0.0}}], "lowest_form_over_the_lowest_state_of_Nb_here_eV": {"r²SCAN": 0.0, "PBEsol": 0.0, "RPBE": 0.0}}, {"defect": "Nb in place of Ru, with one Ru vacancy", "searched": {"PET-MAD": {"starts": 40, "forms": 11, "paths": 45}, "r²SCAN": {"forms": 5, "paths": 3, "further_tops_looked_at": 1}}, "forms": [{"form": "A", "Nb": {"neighbours_A": {"Ru": [2.62, 2.62, 2.65, 2.65, 2.74, 2.74, 2.74, 2.77, 2.77, 2.81, 2.81]}, "next_atom_beyond_those_A": 3.66, "Voronoi_volume_A3": 15.5, "from_the_nearest_Ru_site_A": 0.16, "Bader_charge_e": 1.31}, "emptiest_Ru_site_before_it_was_emptied": {"neighbours_A": {"Ru": [2.64, 2.64, 2.64, 2.64, 2.64, 2.64, 2.7, 2.7, 2.7, 2.7, 2.7, 2.7]}, "next_atom_beyond_those_A": 3.78, "Voronoi_volume_A3": 13.5}, "nearest_atom_to_that_site_now_A": 2.49, "Nb_to_that_A": 2.49, "over_the_lowest_form_eV": {"r²SCAN": 0.0}}, {"form": "B", "Nb": {"neighbours_A": {"Ru": [2.63, 2.63, 2.67, 2.68, 2.68, 2.71, 2.72, 2.72, 2.78, 2.8, 2.87]}, "next_atom_beyond_those_A": 3.65, "Voronoi_volume_A3": 15.4, "from_the_nearest_Ru_site_A": 0.14, "Bader_charge_e": 1.3}, "emptiest_Ru_site_before_it_was_emptied": {"neighbours_A": {"Ru": [2.64, 2.64, 2.64, 2.64, 2.64, 2.64, 2.7, 2.7, 2.7, 2.7, 2.7, 2.7]}, "next_atom_beyond_those_A": 3.78, "Voronoi_volume_A3": 13.5}, "nearest_atom_to_that_site_now_A": 2.57, "Nb_to_that_A": 2.57, "over_the_lowest_form_eV": {"r²SCAN": 0.08}}, {"form": "C", "Nb": {"neighbours_A": {"Ru": [2.67, 2.67, 2.67, 2.68, 2.68, 2.68, 2.73, 2.73, 2.74, 2.74, 2.75, 2.75]}, "next_atom_beyond_those_A": 3.77, "Voronoi_volume_A3": 14.0, "from_the_nearest_Ru_site_A": 0.0, "Bader_charge_e": 1.31}, "emptiest_Ru_site_before_it_was_emptied": {"neighbours_A": {"Ru": [2.64, 2.64, 2.64, 2.64, 2.64, 2.64, 2.7, 2.7, 2.7, 2.7, 2.7, 2.7]}, "next_atom_beyond_those_A": 3.78, "Voronoi_volume_A3": 13.5}, "nearest_atom_to_that_site_now_A": 2.61, "Nb_to_that_A": 4.69, "over_the_lowest_form_eV": {"r²SCAN": 0.17}}], "lowest_form_over_the_lowest_state_of_Nb_here_eV": {"r²SCAN": 2.68, "PBEsol": 2.9, "RPBE": 2.54}, "main_hops": [{"hop": 1, "between_forms": ["B", "B"], "atoms_that_move_A": [["Nb", 2.43]], "Nb_at_the_top": {"neighbours_A": {"Ru": [2.44, 2.47, 2.47, 2.5, 2.91, 2.91, 2.91, 2.91]}, "next_atom_beyond_those_A": 3.51, "Voronoi_volume_A3": 17.3, "Bader_charge_e": 1.3}, "top_over_its_two_ends_eV": {"r²SCAN": [1.36, 1.36]}, "top_over_the_lowest_form_eV": {"r²SCAN": 1.43}}, {"hop": 2, "between_forms": ["B", "one that isn't listed"], "atoms_that_move_A": [["Ru", 2.66]], "Ru_at_the_top": {"neighbours_A": {"Ru": [2.4, 2.45, 2.45, 2.54, 2.8, 2.8, 2.86, 2.86]}, "next_atom_beyond_those_A": 3.41, "Voronoi_volume_A3": 16.8, "Bader_charge_e": 0.06}, "top_over_the_lowest_form_eV": {"r²SCAN": 2.31}}, {"hop": 3, "between_forms": ["B", "C"], "atoms_that_move_A": [["Ru", 2.64]], "Ru_at_the_top": {"neighbours_A": {"Ru": [2.39, 2.44, 2.44, 2.55, 2.81, 2.81, 2.82, 2.82]}, "next_atom_beyond_those_A": 3.47, "Voronoi_volume_A3": 16.8, "Bader_charge_e": 0.06}, "top_over_its_two_ends_eV": {"r²SCAN": [2.29, 2.2]}, "top_over_the_lowest_form_eV": {"r²SCAN": 2.37}}], "lowest_route_in_any_direction": {"hops_in_a_repeat": 6, "repeat_A": 2.7, "highest_hop": 3, "migration_barrier_eV": {"r²SCAN": 2.37, "PBEsol": 2.44, "RPBE": 2.18}}}, {"defect": "Nb as an interstitial, or on a site beside an interstitial Ru atom", "not_calculated": "The learned potential put this defect's forms, and any routes that it found, over 1 eV above another's."}], "at_the_boundary": [{"defect": "Nb on a site", "searched": {"PET-MAD": {"starts": 22, "forms": 6}, "r²SCAN": {"forms": 1}}, "forms": [{"form": "A", "Nb": {"height_A": 0.0, "neighbours_A": {"Ru": [2.6, 2.7, 2.7, 2.75, 2.75, 2.75, 2.75, 2.93, 2.93, 2.93, 2.93, 2.95, 2.95]}, "next_atom_beyond_those_A": 3.72, "Voronoi_volume_A3": 15.2, "from_the_nearest_Ru_site_A": 0.03, "Bader_charge_e": 1.32}, "over_the_lowest_form_eV": {"r²SCAN": 0.0}}], "lowest_form_over_the_lowest_state_of_Nb_here_eV": {"r²SCAN": 0.0, "PBEsol": 0.0, "RPBE": 0.0}}, {"defect": "Nb in place of Ru, with one Ru vacancy", "searched": {"PET-MAD": {"starts": 122, "forms": 107, "paths": 407}, "r²SCAN": {"forms": 22, "paths": 18, "further_tops_looked_at": 29}}, "forms": [{"form": "A", "Nb": {"height_A": 0.0, "neighbours_A": {"Ru": [2.7, 2.7, 2.79, 2.79, 2.79, 2.79, 2.8, 2.8, 2.81, 2.81, 2.95, 2.95]}, "next_atom_beyond_those_A": 3.65, "Voronoi_volume_A3": 16.0, "from_the_nearest_Ru_site_A": 0.16, "Bader_charge_e": 1.3}, "emptiest_Ru_site_before_it_was_emptied": {"height_A": 0.0, "neighbours_A": {"Ru": [2.53, 2.53, 2.53, 2.53, 2.59, 2.64, 2.64, 2.64, 2.64, 2.7, 2.7]}, "next_atom_beyond_those_A": 3.55, "Voronoi_volume_A3": 12.9}, "nearest_atom_to_that_site_now_A": 2.43, "Nb_to_that_A": 2.43, "over_the_lowest_form_eV": {"r²SCAN": 0.0}}, {"form": "B", "Nb": {"height_A": 0.0, "neighbours_A": {"Ru": [2.6, 2.7, 2.71, 2.75, 2.75, 2.78, 2.78, 2.89, 2.89, 2.91, 2.91, 2.94, 2.94]}, "next_atom_beyond_those_A": 3.72, "Voronoi_volume_A3": 15.2, "from_the_nearest_Ru_site_A": 0.03, "Bader_charge_e": 1.31}, "emptiest_Ru_site_before_it_was_emptied": {"height_A": 0.0, "neighbours_A": {"Ru": [2.53, 2.53, 2.53, 2.53, 2.59, 2.64, 2.64, 2.64, 2.64, 2.7, 2.7]}, "next_atom_beyond_those_A": 3.55, "Voronoi_volume_A3": 12.9}, "nearest_atom_to_that_site_now_A": 2.41, "Nb_to_that_A": 3.72, "over_the_lowest_form_eV": {"r²SCAN": 0.19}}, {"form": "C", "Nb": {"height_A": 1.25, "neighbours_A": {"Ru": [2.61, 2.64, 2.68, 2.69, 2.7, 2.71, 2.75, 2.76, 2.76, 2.78, 2.81]}, "next_atom_beyond_those_A": 3.64, "Voronoi_volume_A3": 15.3, "from_the_nearest_Ru_site_A": 0.11, "Bader_charge_e": 1.3}, "emptiest_Ru_site_before_it_was_emptied": {"height_A": 0.0, "neighbours_A": {"Ru": [2.53, 2.53, 2.53, 2.53, 2.59, 2.64, 2.64, 2.64, 2.64, 2.7, 2.7]}, "next_atom_beyond_those_A": 3.55, "Voronoi_volume_A3": 12.9}, "nearest_atom_to_that_site_now_A": 2.39, "Nb_to_that_A": 2.54, "over_the_lowest_form_eV": {"r²SCAN": 0.57}}, {"form": "D", "Nb": {"height_A": 0.0, "neighbours_A": {"Ru": [2.51, 2.51, 2.59, 2.59, 2.62, 2.62, 2.66, 2.7, 2.7, 2.89]}, "next_atom_beyond_those_A": 3.5, "Voronoi_volume_A3": 14.1, "from_the_nearest_Ru_site_A": 0.09, "Bader_charge_e": 1.23}, "emptiest_Ru_site_before_it_was_emptied": {"height_A": 0.0, "neighbours_A": {"Ru": [2.53, 2.53, 2.53, 2.53, 2.59, 2.64, 2.64, 2.64, 2.64, 2.7, 2.7]}, "next_atom_beyond_those_A": 3.55, "Voronoi_volume_A3": 12.9}, "nearest_atom_to_that_site_now_A": 2.41, "Nb_to_that_A": 2.61, "over_the_lowest_form_eV": {"r²SCAN": 0.63}}, {"form": "E", "Nb": {"height_A": 0.0, "neighbours_A": {"Ru": [2.62, 2.71, 2.71, 2.76, 2.76, 2.78, 2.94, 2.94, 2.94, 2.94, 2.99, 2.99]}, "next_atom_beyond_those_A": 3.6, "Voronoi_volume_A3": 17.1, "from_the_nearest_Ru_site_A": 0.09, "Bader_charge_e": 1.31}, "emptiest_Ru_site_before_it_was_emptied": {"height_A": 0.0, "neighbours_A": {"Ru": [2.59, 2.67, 2.67, 2.67, 2.67, 2.7, 2.7, 2.93, 2.93, 2.93, 2.93, 2.94, 2.94]}, "next_atom_beyond_those_A": 3.74, "Voronoi_volume_A3": 14.8}, "nearest_atom_to_that_site_now_A": 2.48, "Nb_to_that_A": 2.62, "over_the_lowest_form_eV": {"r²SCAN": 1.01}}, {"form": "F", "Nb": {"height_A": 0.16, "neighbours_A": {"Ru": [2.52, 2.56, 2.58, 2.59, 2.63, 2.68, 2.68, 2.7, 2.77, 2.87]}, "next_atom_beyond_those_A": 3.27, "Voronoi_volume_A3": 15.1, "from_the_nearest_Ru_site_A": 0.3, "Bader_charge_e": 1.27}, "emptiest_Ru_site_before_it_was_emptied": {"height_A": 1.31, "neighbours_A": {"Ru": [2.62, 2.64, 2.64, 2.65, 2.65, 2.67, 2.67, 2.7, 2.7, 2.71, 2.71, 2.81]}, "next_atom_beyond_those_A": 3.66, "Voronoi_volume_A3": 13.6}, "nearest_atom_to_that_site_now_A": 2.35, "Nb_to_that_A": 2.35, "over_the_lowest_form_eV": {"r²SCAN": 1.44}}], "lowest_form_over_the_lowest_state_of_Nb_here_eV": {"r²SCAN": 1.47, "PBEsol": 1.61, "RPBE": 1.41}, "main_hops": [{"hop": 1, "between_forms": ["E", "E"], "atoms_that_move_A": [["Nb", 2.53]], "Nb_at_the_top": {"height_A": 0.0, "neighbours_A": {"Ru": [2.58, 2.58, 2.63, 2.63, 2.76, 2.77]}, "next_atom_beyond_those_A": 3.24, "Voronoi_volume_A3": 19.1, "Bader_charge_e": 1.33}, "top_over_its_two_ends_eV": {"r²SCAN": [0.88, 0.88]}, "top_over_the_lowest_form_eV": {"r²SCAN": 1.89}}, {"hop": 2, "between_forms": ["F", "C"], "atoms_that_move_A": [["Nb", 2.25]], "Nb_at_the_top": {"height_A": 0.58, "neighbours_A": {"Ru": [2.43, 2.46, 2.5, 2.51]}, "next_atom_beyond_those_A": 2.83, "Voronoi_volume_A3": 16.6, "Bader_charge_e": 1.3}, "top_over_its_two_ends_eV": {"r²SCAN": [0.58, 1.45]}, "top_over_the_lowest_form_eV": {"r²SCAN": 2.01}}, {"hop": 3, "between_forms": ["B", "E"], "atoms_that_move_A": [["Ru", 2.37]], "Ru_at_the_top": {"height_A": 0.0, "neighbours_A": {"Ru": [2.45, 2.45, 2.48, 2.48]}, "next_atom_beyond_those_A": 2.86, "Voronoi_volume_A3": 17.5, "Bader_charge_e": 0.01, "moment_muB": 0.63}, "top_over_its_two_ends_eV": {"r²SCAN": [2.23, 1.41]}, "top_over_the_lowest_form_eV": {"r²SCAN": 2.42}}, {"hop": 4, "between_forms": ["one that isn't listed", "one that isn't listed"], "atoms_that_move_A": [["Ru", 2.51]], "Ru_at_the_top": {"height_A": 0.62, "neighbours_A": {"Ru": [2.39, 2.4, 2.47, 2.48]}, "next_atom_beyond_those_A": 2.8, "Voronoi_volume_A3": 16.0, "Bader_charge_e": 0.08}, "top_over_the_lowest_form_eV": {"r²SCAN": 2.95}}, {"hop": 5, "between_forms": ["D", "F"], "atoms_that_move_A": [["Ru", 2.58]], "Ru_at_the_top": {"height_A": 0.68, "neighbours_A": {"Ru": [2.39, 2.46, 2.53, 2.75, 2.8, 2.85, 2.9], "Nb": [2.46]}, "next_atom_beyond_those_A": 3.2, "Voronoi_volume_A3": 16.3, "Bader_charge_e": -0.1}, "top_over_its_two_ends_eV": {"r²SCAN": [2.42, 1.61]}, "top_over_the_lowest_form_eV": {"r²SCAN": 3.05}}], "lowest_route_along_[1-210]": {"hops_in_a_repeat": 7, "repeat_A": {"[1-210]": 2.7, "[10-1-1]": 0.0}, "highest_hop": 3, "migration_barrier_eV": {"r²SCAN": 2.42, "PBEsol": 2.53, "RPBE": 2.22}}, "lowest_route_along_[10-1-1]": {"hops_in_a_repeat": 15, "repeat_A": {"[1-210]": 0.0, "[10-1-1]": 6.33}, "highest_hop": 5, "migration_barrier_eV": {"r²SCAN": 3.05, "PBEsol": 3.12, "RPBE": 2.79}}}, {"defect": "Nb as an interstitial, or on a site beside an interstitial Ru atom", "not_calculated": "The learned potential put this defect's forms, and any routes that it found, over 1 eV above another's."}], "result": {"in the perfect crystal": {"carried_in_r²SCAN_by": "Nb in place of Ru, with one Ru vacancy", "activation_energy_eV": {"r²SCAN": 5.06, "PBEsol": 5.34, "RPBE": 4.72}}, "along [1-210]": {"carried_in_r²SCAN_by": "Nb in place of Ru, with one Ru vacancy", "activation_energy_eV": {"r²SCAN": 3.89, "PBEsol": 4.14, "RPBE": 3.64}}, "along [10-1-1]": {"carried_in_r²SCAN_by": "Nb in place of Ru, with one Ru vacancy", "activation_energy_eV": {"r²SCAN": 4.51, "PBEsol": 4.73, "RPBE": 4.2}}, "segregation_energy_eV_negative_if_bound": {"r²SCAN": -0.59, "PBEsol": -0.62, "RPBE": -0.53}, "easiest_top_over_the_lowest_state_in_the_perfect_crystal_eV": {"r²SCAN": 3.3, "PBEsol": 3.51, "RPBE": 3.11}, "easiest_direction_less_the_perfect_crystal_eV": {"r²SCAN": -1.17, "PBEsol": -1.2, "RPBE": -1.08}, "agreement": "The methods agree on the sign. In r²SCAN, PBEsol and RPBE the activation energy is lower along the boundary. They span 0.12 eV, or 10% of the largest.", "with_the_segregation_energy_counted": {"about": "That difference plus the segregation energy is the change in the activation energy of the flux of Nb, while it's dilute and in equilibrium with the perfect crystal. A strongly bound one soon fills its sites, and then gains less.", "easiest_direction_less_the_perfect_crystal_eV": {"r²SCAN": -1.75, "PBEsol": -1.82, "RPBE": -1.61}, "agreement": "The methods agree on the sign. In r²SCAN, PBEsol and RPBE that flux has a lower activation energy along the boundary. They span 0.21 eV, or 12% of the largest."}, "log10_rates": {"about": "The common logarithm of (kT/h) exp(−E/kT), per second, with that activation energy as E. The prefactor is assumed, and entropies and correlation are left out, so it may be off by a few powers of ten.", "at_100_C": {"easiest direction": {"r²SCAN": -39.6, "PBEsol": -43.0, "RPBE": -36.3, "spread": 6.7}, "perfect crystal": {"r²SCAN": -55.4, "PBEsol": -59.2, "RPBE": -50.9, "spread": 8.3}}, "at_400_C": {"easiest direction": {"r²SCAN": -16.0, "PBEsol": -17.8, "RPBE": -14.1, "spread": 3.7}, "perfect crystal": {"r²SCAN": -24.7, "PBEsol": -26.8, "RPBE": -22.2, "spread": 4.6}}}}, "structures": {"of": "Nb in place of Ru, with one Ru vacancy, at the boundary, relaxed in r²SCAN", "cell_A": [[5.4082, 6.3328, 0.0], [-5.4082, 6.3328, 0.0], [0.0, 0.0, 25.3881]], "boundary_at_z_A": 12.69, "symbols": "Ru Ru Ru Ru Ru Ru Ru Ru Ru Ru Ru Ru Ru Ru Ru Ru Ru Ru Ru Ru Ru Ru Ru Ru Ru Ru Ru Ru Ru Ru Ru Ru Ru Ru Ru Ru Ru Ru Ru Ru Ru Ru Ru Ru Ru Ru Ru Ru Ru Ru Ru Ru Ru Ru Ru Ru Ru Ru Ru Ru Ru Ru Ru Ru Ru Ru Ru Ru Ru Ru Ru Ru Ru Ru Ru Ru Ru Ru Ru Ru Ru Ru Ru Ru Ru Ru Ru Ru Ru Ru Ru Ru Ru Ru Ru Ru Ru Ru Ru Ru Ru Ru Ru Ru Ru Ru Ru Ru Ru Ru Ru Ru Ru Ru Ru Ru Ru Ru Ru Ru Ru Ru Ru Ru Ru Ru Nb", "lowest_form_A": [[-2.7, 10.18, 0.0], [-2.7, 7.59, 0.0], [-1.35, 12.03, 1.31], [-1.35, 9.3, 1.95], [-1.35, 9.3, 23.44], [-1.35, 12.03, 24.08], [0.0, 3.85, 0.0], [0.0, 1.26, 0.0], [1.35, 5.7, 1.31], [1.35, 2.97, 1.95], [1.35, 2.97, 23.44], [1.35, 5.7, 24.08], [0.0, 10.18, 0.0], [0.0, 7.59, 0.0], [1.35, 12.03, 1.31], [1.35, 9.3, 1.95], [1.35, 9.3, 23.44], [1.35, 12.03, 24.08], [2.7, 10.18, 0.0], [2.7, 7.59, 0.0], [4.06, 12.03, 1.31], [4.06, 9.3, 1.95], [4.06, 9.3, 23.44], [4.06, 12.03, 24.08], [-2.7, 7.3, 2.93], [-2.7, 11.06, 3.46], [-1.35, 9.06, 4.54], [-1.35, 6.47, 5.04], [-2.7, 10.78, 6.1], [-2.7, 8.19, 6.64], [-1.34, 12.52, 7.68], [-1.35, 9.93, 8.2], [-2.7, 7.94, 9.29], [-2.7, 11.68, 9.78], [-1.39, 9.66, 10.81], [-1.36, 7.0, 11.39], [-1.37, 7.0, 14.0], [-1.39, 9.66, 14.58], [-2.7, 11.68, 15.61], [-2.7, 7.94, 16.09], [-1.35, 9.93, 17.19], [-1.34, 12.52, 17.7], [-2.7, 8.19, 18.74], [-2.7, 10.78, 19.28], [-1.35, 6.47, 20.35], [-1.35, 9.06, 20.84], [-2.7, 11.05, 21.93], [-2.7, 7.3, 22.46], [0.0, 0.97, 2.93], [0.0, 4.72, 3.45], [1.35, 2.73, 4.54], [1.35, 0.14, 5.04], [0.0, 4.46, 6.09], [0.0, 1.86, 6.64], [1.34, 6.19, 7.68], [1.35, 3.6, 8.2], [0.0, 1.59, 9.26], [0.01, 5.35, 9.83], [1.4, 3.33, 10.81], [1.37, 0.67, 11.39], [-0.01, 2.48, 12.7], [0.01, 5.06, 12.69], [1.37, 0.66, 14.0], [1.4, 3.33, 14.58], [0.0, 5.35, 15.56], [0.0, 1.59, 16.12], [1.35, 3.6, 17.19], [1.34, 6.19, 17.7], [0.0, 1.86, 18.75], [0.0, 4.46, 19.3], [1.35, 0.14, 20.35], [1.35, 2.73, 20.84], [0.0, 4.72, 21.94], [0.0, 0.97, 22.46], [0.0, 7.3, 2.93], [0.0, 11.05, 3.45], [1.35, 9.07, 4.54], [1.35, 6.48, 5.03], [0.0, 10.79, 6.09], [0.0, 8.19, 6.64], [1.35, 12.52, 7.68], [1.35, 9.92, 8.18], [0.0, 7.92, 9.26], [-0.0, 11.68, 9.83], [1.37, 9.7, 10.75], [1.36, 6.99, 11.37], [0.02, 8.82, 12.7], [-0.01, 11.4, 12.69], [1.36, 6.99, 14.02], [1.37, 9.7, 14.64], [-0.0, 11.69, 15.56], [0.0, 7.92, 16.12], [1.35, 9.92, 17.21], [1.35, 12.52, 17.71], [0.0, 8.19, 18.75], [0.0, 10.79, 19.3], [1.35, 6.48, 20.35], [1.35, 9.07, 20.85], [0.0, 11.05, 21.94], [0.0, 7.3, 22.46], [2.7, 7.3, 2.93], [2.7, 11.05, 3.45], [4.06, 9.06, 4.54], [4.06, 6.48, 5.03], [2.71, 10.79, 6.09], [2.7, 8.19, 6.63], [4.06, 12.51, 7.68], [4.06, 9.92, 8.18], [2.71, 7.92, 9.26], [2.71, 11.7, 9.79], [4.04, 9.7, 10.75], [4.05, 6.99, 11.37], [2.71, 8.82, 12.69], [2.71, 11.43, 12.69], [4.05, 6.99, 14.02], [4.04, 9.7, 14.64], [2.71, 11.7, 15.6], [2.71, 7.92, 16.13], [4.06, 9.92, 17.21], [4.06, 12.52, 17.71], [2.71, 8.19, 18.76], [2.7, 10.79, 19.3], [4.06, 6.48, 20.35], [4.06, 9.06, 20.85], [2.7, 11.05, 21.94], [2.7, 7.3, 22.46], [-2.7, 11.25, 12.69]], "top_of_the_easiest_route_A": [[-2.7, 10.18, 0.0], [-2.7, 7.59, 0.0], [-1.35, 12.03, 1.31], [-1.35, 9.3, 1.95], [-1.35, 9.3, 23.44], [-1.35, 12.03, 24.08], [0.0, 3.85, 0.0], [0.0, 1.26, 0.0], [1.35, 5.7, 1.31], [1.35, 2.97, 1.95], [1.35, 2.97, 23.44], [1.35, 5.7, 24.08], [0.0, 10.18, 0.0], [0.0, 7.59, 0.0], [1.35, 12.03, 1.31], [1.35, 9.3, 1.95], [1.35, 9.3, 23.44], [1.35, 12.03, 24.08], [2.7, 10.18, 0.0], [2.7, 7.59, 0.0], [4.06, 12.03, 1.31], [4.06, 9.3, 1.95], [4.06, 9.3, 23.44], [4.06, 12.03, 24.08], [-2.7, 7.3, 2.92], [-2.7, 11.06, 3.44], [-1.35, 9.07, 4.52], [-1.35, 6.48, 5.02], [-2.7, 10.8, 6.07], [-2.7, 8.19, 6.62], [-1.35, 12.52, 7.66], [-1.35, 9.93, 8.15], [-2.7, 7.92, 9.25], [-2.7, 11.7, 9.8], [-1.35, 9.69, 10.74], [-1.31, 6.98, 11.36], [-2.73, 8.81, 12.7], [-1.31, 6.97, 14.03], [-1.35, 9.69, 14.65], [-2.7, 11.7, 15.59], [-2.69, 7.92, 16.13], [-1.35, 9.93, 17.23], [-1.35, 12.52, 17.73], [-2.7, 8.19, 18.77], [-2.7, 10.8, 19.32], [-1.35, 6.48, 20.37], [-1.35, 9.07, 20.86], [-2.7, 11.06, 21.95], [-2.7, 7.3, 22.47], [0.0, 0.97, 2.92], [0.0, 4.72, 3.44], [1.35, 2.73, 4.53], [1.36, 0.14, 5.02], [0.0, 4.46, 6.06], [0.0, 1.86, 6.61], [1.35, 6.18, 7.66], [1.36, 3.59, 8.13], [0.0, 1.59, 9.25], [0.01, 5.35, 9.77], [1.37, 3.32, 10.67], [1.34, 0.66, 11.38], [-0.03, 3.58, 12.69], [1.34, 0.65, 14.01], [1.37, 3.32, 14.72], [0.01, 5.35, 15.62], [0.0, 1.59, 16.14], [1.36, 3.59, 17.26], [1.35, 6.19, 17.73], [0.0, 1.86, 18.77], [0.0, 4.46, 19.33], [1.36, 0.14, 20.37], [1.36, 2.73, 20.86], [0.0, 4.72, 21.95], [0.0, 0.97, 22.47], [0.0, 7.3, 2.91], [0.0, 11.06, 3.44], [1.35, 9.07, 4.52], [1.35, 6.48, 5.01], [0.0, 10.79, 6.07], [0.0, 8.19, 6.61], [1.35, 12.52, 7.66], [1.35, 9.93, 8.15], [-0.0, 7.92, 9.22], [-0.01, 11.68, 9.78], [1.34, 9.7, 10.74], [1.32, 7.05, 11.32], [-0.01, 8.84, 12.69], [0.0, 11.42, 12.69], [1.32, 7.05, 14.07], [1.34, 9.7, 14.65], [-0.01, 11.68, 15.61], [-0.0, 7.92, 16.17], [1.35, 9.93, 17.23], [1.35, 12.52, 17.73], [0.0, 8.19, 18.77], [0.0, 10.79, 19.32], [1.35, 6.48, 20.37], [1.35, 9.07, 20.86], [0.0, 11.06, 21.95], [0.0, 7.3, 22.47], [2.7, 7.3, 2.92], [2.7, 11.06, 3.44], [4.06, 9.07, 4.53], [4.06, 6.48, 5.02], [2.7, 10.79, 6.07], [2.7, 8.19, 6.62], [4.06, 12.51, 7.66], [4.06, 9.93, 8.12], [2.71, 7.92, 9.25], [2.69, 11.7, 9.8], [4.02, 9.69, 10.66], [4.09, 7.04, 11.36], [2.72, 8.83, 12.69], [2.82, 11.4, 12.69], [4.1, 7.04, 14.02], [4.02, 9.69, 14.72], [2.69, 11.7, 15.58], [2.71, 7.92, 16.14], [4.06, 9.93, 17.26], [4.06, 12.51, 17.73], [2.7, 8.19, 18.77], [2.7, 10.79, 19.32], [4.06, 6.48, 20.37], [4.06, 9.07, 20.86], [2.7, 11.06, 21.95], [2.7, 7.3, 22.47], [-2.79, 11.43, 12.69]]}, "run_times": ["search for forms and paths on the learned potential PET-MAD, 14 runs (95 to 128 atoms): 2 to 2,195 s each on 8 vCPUs (AMD EPYC, Intel Xeon).", "search for forms and paths on the learned potential PET-MAD, 2 runs (127 to 129 atoms): 1,617 to 6,334 s each on 16 vCPUs (AMD EPYC).", "force constants on the learned potential PET-MAD, from which DFT's optimiser starts, 13 runs (127 to 128 atoms): 40 to 190 s each on 8 vCPUs (AMD EPYC, Intel Xeon).", "r²SCAN relaxations of forms, paths and saddles in the DFT code, 16 runs (127 to 128 atoms): 12 to 199 s each on one H100.", "r²SCAN single point, with a search for lower electronic states, in the DFT code, 12 runs (127 to 128 atoms): 40 to 57 s each on one H100.", "PBEsol stresses of the perfect crystal, for its lattice, in the DFT code (2 atoms): 13 s on 16 vCPUs (AMD EPYC).", "PBEsol single point, with a search for lower electronic states, in the DFT code, 4 runs (127 to 128 atoms): 20 to 22 s each on one H100.", "RPBE stresses of the perfect crystal, for its lattice, in the DFT code (2 atoms): 13 s on 16 vCPUs (AMD EPYC).", "RPBE single point, with a search for lower electronic states, in the DFT code, 4 runs (127 to 128 atoms): 21 to 27 s each on one H100.", "r²SCAN single point, with a search for lower electronic states, in the DFT code (128 atoms): 682 s on 16 vCPUs (AMD EPYC).", "PBEsol single point, with a search for lower electronic states, in the DFT code (128 atoms): 284 s on 16 vCPUs (AMD EPYC).", "RPBE single point, with a search for lower electronic states, in the DFT code (128 atoms): 331 s on 16 vCPUs (AMD EPYC).", "r²SCAN relaxations of forms, paths and saddles in the DFT code, 8 runs (95 to 96 atoms): 183 to 802 s each on 8 vCPUs (AMD EPYC, AMD EPYC 9755).", "r²SCAN single point, with a search for lower electronic states, in the DFT code, 8 runs (95 to 96 atoms): 676 to 1,221 s each on 8 vCPUs (AMD EPYC, AMD EPYC 9755).", "PBEsol single point, with a search for lower electronic states, in the DFT code, 4 runs (95 to 96 atoms): 238 to 472 s each on 8 vCPUs (AMD EPYC, AMD EPYC 9755).", "RPBE single point, with a search for lower electronic states, in the DFT code, 4 runs (95 to 96 atoms): 251 to 562 s each on 8 vCPUs (AMD EPYC, AMD EPYC 9755)."]}